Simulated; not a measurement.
{"formula": "Ta3CoGa2C", "space_group": "Fd-3m", "property": "magnetic ground state among collinear orders", "method": {"name": "r²SCAN", "program": "dft", "known_error": "On metals of V to Ni other than oxides and halides in our tests, it told rightly whether a magnet has a net moment or is an antiferromagnet in 82 of 96, made strong magnets' net moments 14% too large on average, and gave moments to 13 of 22 that have no magnetic order. Its competing phases and elements may have used any of our builds. Put on one zero, their energies agreed within 0.13 meV per atom in nine of ten, but about one magnetic run in fifty ended in another state."}, "notes": ["The moments are spins alone, and a site's is that within a sphere whose radius is about 0.4 of its atom's shortest bond.", "The values with spin–orbit coupling rest on a further run, with no atom moved and the spins started along c. All the others leave it out.", "Plain r²SCAN's moments in the antiferromagnetic metals that we tested were about right where the measured ones are large, but 1 to 2 μB too high where those are about 2 μB or less. Plain r²SCAN also gives moments, small or large, to many metals that have no magnetic order."], "caution": "Some of these results are doubtful; see the notes after them.", "structure": {"origin_choice": 2, "cell": {"a": 11.503}, "sites": [["Ta", "48f", 0.4349, 0.125, 0.125], ["Co", "16c", 0, 0, 0], ["Ga", "32e", 0.2079, 0.2079, 0.2079], ["C", "16d", 0.5, 0.5, 0.5]], "relaxed_in": "r²SCAN", "starting_structure": "a guess, made by putting other elements into another crystal's structure, and relaxing or resizing it with learned potentials"}, "values": {"magnetic_order": "antiferromagnetic", "kind_of_order_is_decided_in_this_method": false, "net_moment_μB_per_formula_unit": 0.0, "site_moments_μB": {"Co": [0.36, -0.36]}, "with_spin_orbit": {"sizes_of_spin_moments_μB": {"Co": 0.28}}, "without_it_on_the_same_k_points": {"sizes_of_spin_moments_μB": {"Co": 0.27}}, "list_of_orders": [{"order": "the ground state's order (spins opposed in 2/3 of the Co–Co pairs at 4.07 Å and 2/3 at 7.04 Å)", "energy_meV_per_magnetic_atom": -0.8}, {"order": "spins opposed in half of the Co–Co pairs at 4.07 Å and half at 7.04 Å", "energy_meV_per_magnetic_atom": -0.5}, {"order": "spins opposed in 1/3 of the Co–Co pairs at 4.07 Å and 2/3 at 7.04 Å", "energy_meV_per_magnetic_atom": -0.3}, {"order": "no moments", "energy_meV_per_magnetic_atom": 0}]}, "ground_state": {"method": "r²SCAN", "program": "dft", "energy_above_hull_meV_per_atom": 0}, "notes_on_the_results": {"notes": ["By their coarse meshes of k-points, the list's energies can be several meV off.", "The magnetic order is undecided, since the lowest states are too close to rank with confidence. The values are for one of them. Spins are opposed in 2/3 of the Co–Co pairs at 4.07 Å. The spins form alternating (100) layers, 2.9 Å apart. Only some starts reach its moments, and DFT often gives such a metal moments that the real one lacks, so this one's may not be real.", "This is the lowest state found from eight collinear starts. The list's distances and energies, per Co, are from rougher runs with fewer k-points, on the structure relaxed from parallel spins. With the full k-points, and relaxed only where that promised a gain, this state lies 0.6 meV per Co below the state without moments. Relaxing this order promised next to no gain, so its structure is the one to which the parallel start relaxed."]}}